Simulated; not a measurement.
{"reaction": "MoO2I2 + AlH3 → MoH(O)2I + AlH2I", "what": "Exchange of ligands in the gas: I on Mo changes places with H on the Al of AlH3.", "about": "One reaction of two uncharged molecules in the gas. The first is a precursor for atomic layer or chemical vapour deposition, a fragment of one or the product of its earlier exchanges, and the other a co-reactant, etchant, by-product or radical that it may meet. Such reactions run where doses overlap, and are only analogues of those on a surface. The reaction was listed by rule, so the same pair may react faster in another way, and its molecules may never have been made. Each is taken as a monomer, though some, such as BH3 and many of Al's, dimerise. Formulas show which atoms are joined, and no multiple bonds.", "method": {"program": "PySCF 2.15.1, in Gaussian basis sets with density fitting. Elements beyond Kr have scalar-relativistic core potentials, and lighter ones no relativity.", "search": "The learned potential OrbMol-v2 searched each molecule's shapes, conformers and spins. It sought the path from random guesses with the bonds half made, and by drawing the free molecules together, and followed each saddle down on both sides. Isomers of one complex are taken to interconvert freely.", "structures": "The lowest few forms of each molecule and the lowest path's saddles were relaxed in ωB97X-D3(BJ), in def2-TZVP with def2-SVP on C and H. So were that path's intermediates, and the reactants' complex and the deepest one where the potential binds them by over 34 kJ/mol, in one whole spin. That functional also gave the harmonic vibrations (by finite differences), the dipoles, the Mayer bond orders and the Hirshfeld charges, whose free atoms are spherical, spin-restricted Hartree–Fock ones.", "energies": "Single points on those structures in def2-TZVPD, with no counterpoise correction. ωB97M-V is the main method, and each molecule has the spin that is lowest in it. Open shells are unrestricted, and so is a singlet saddle, pair's complex or molecule with a partly filled d shell, where ωB97X-D3(BJ) finds that lower. Those states were tested for stability only in that functional, from which the others start. The d⁰ molecules of Cr, Ru and Os were tested too, unless a doubt says otherwise, but are taken as open shells only where all four functionals prefer that by 8 kJ/mol or more, since exact exchange favours it. Other singlet molecules are restricted and untested. r²SCAN has no exact exchange, and usually puts barriers too low. Spin–orbit coupling is left out, but for the levels of free O, OH and halogen atoms, which are from separate first-order PBE0 runs in our DFT code.", "CCSD(T)": "On restricted Hartree–Fock orbitals with a frozen core, in def2-TZVPP, plus MP2's change on going to def2-QZVPP. It isn't extrapolated to a complete basis. Transition metals' outer s and p shells, and the d shells of Ga to Br and In to I, are correlated in these valence bases with no counterpoise correction, which overbinds their saddles and complexes (by up to 26 kJ/mol, or 39%, in a few tests in MP2).", "thermal_terms": "Ideal gases at 1 bar, of rigid rotors with unscaled harmonic vibrations, each in one conformer. The entropy of modes under about 100 cm⁻¹ is damped by Grimme's formula. All the methods share these terms.", "rates": "Transition-state theory from the free reactants over each saddle, with Eckart's tunnelling. That is in series with their meeting, as hard spheres 5 Å across, and with the products' parting, by detailed balance with such a meeting (or for a single product, with its falling apart at kT/h). They're forward rates, in the limit of high pressure, with any complex in a steady state. An error of 10 kJ/mol changes one eightfold at 300 °C. The shared entropies' error can be tenfold too, and isn't in the spread."}, "known_errors": ["Against measurements on small molecules, ωB97M-V missed three of our five marks. Its reaction enthalpies are off by 7 kJ/mol on average (8%) in 27 cases with no transition metal, which passed, and by 20 (24%) in 14 with one, which missed. Its 16 rates of abstraction are off threefold on average, which passed. Its 12 other rates are off twentyfold, and their changes between like cases by 106%, which missed. The worst are its only two of transition metals: Ti(NMe2)4 with NH3 is ten million times too slow, for no known reason, and Fe(CO)4 with H2, which changes spin, 20,000 times too fast. Its 20 activation energies are off by 7 kJ/mol (42%), which missed. In that order CCSD(T), which lacks that Ti case, is off by 6%, 16%, elevenfold, eightfold and 21%. Four more cases have no calculated rate. Nearly all the rates are of silanes and germanes, and none is of Mo, W, Ru, Rh or Ir, nor of an exchange between centres, a silylation, an addition to an oxo or a transfer of O.", "In 47 random cases with a rate, most of them small, a separate search from other random starts gave one over ten times higher in 1 (2%), by 300,000 times, and over ten times lower in 2.", "DFT refines only the potential's lowest saddle for a stage, unless that fails. "], "molecules": {"MoO2I2": {"spin": "singlet", "reacting_bonds": ["Mo–I 2.57 Å, order 1.12"], "charges_e": ["Mo +0.75"], "dipole_D": 1.74, "symmetry_number": 2}, "AlH3": {"spin": "singlet", "reacting_bonds": ["Al–H 1.59 Å, order 0.95"], "charges_e": ["Al +0.49"], "dipole_D": 0.0, "symmetry_number": 6}, "MoH(O)2I": {"spin": "singlet", "reacting_bonds": ["Mo–H 1.70 Å, order 0.93"], "charges_e": ["Mo +0.79"], "dipole_D": 1.96, "symmetry_number": 1}, "AlH2I": {"spin": "singlet", "reacting_bonds": ["Al–I 2.45 Å, order 1.20"], "charges_e": ["Al +0.46"], "dipole_D": 1.02, "symmetry_number": 2}}, "reaction_enthalpy_at_298_K_kJ_mol": {"ωB97M-V": -26.3, "PW6B95-D3(BJ)": -13.5, "PBE0-D3(BJ)": -15.9, "r²SCAN-D4": -11.7, "CCSD(T)": -12.4, "range": "14.6 kJ/mol, 91% of their mean size", "signs": "agree"}, "of_which_zero_point_kJ_mol": 4.4, "reaction_entropy_at_298_K_J_mol_K": 25.7, "ωB97M-V_reaction_free_energy_at_1_bar_kJ_mol": {"100 °C": -36.2, "200 °C": -39.2, "300 °C": -42.2, "400 °C": -45.3}, "paths": [{"whole_spin": "singlet", "tries": 64, "path": "The lowest found. A lower one may exist.", "stages": [{"no_barrier": "On the potential the free reactants can fall together into an intermediate with both the old and the new bonds with no barrier. ωB97X-D3(BJ) single points at 20 places on that approach, from +1 to -113 kJ/mol over those molecules in their lowest spins, show none over 4 kJ/mol, though one between two of them wouldn't show, and that functional and basis tend to bind more than ωB97M-V does."}, {"no_saddle_in_DFT": "On the potential the free products can fall together into an intermediate with both the old and the new bonds with no barrier. ωB97X-D3(BJ) single points at 20 places on that approach, from +1 to -106 kJ/mol over those molecules in their lowest spins, rise by 4 kJ/mol, so there may be a barrier of up to about that, but a search from their top found no saddle of this reaction."}], "lowest_complexes_found": [{"what": "the products' complex", "enthalpy_over_the_free_reactants_at_298_K_kJ_mol": {"ωB97M-V": -160.5, "PW6B95-D3(BJ)": -158.2, "PBE0-D3(BJ)": -158.5, "r²SCAN-D4": -148.3, "range": "12.2 kJ/mol, 8% of their mean size", "signs": "agree"}, "entropy_at_298_K_J_mol_K": -147.4, "parting": ["Mo–I 2.72 Å, order 0.88", "Al–H 4.01 Å, order 0.00"], "forming": ["Mo–H 1.68 Å, order 0.90", "Al–I 2.72 Å, order 0.45"], "other_bonds_between_the_two": ["O–Al 1.80 Å, order 0.77"], "charge_on_the_first_reactants_atoms_e": 0.01}, {"what": "an intermediate with both the old and the new bonds", "enthalpy_over_the_free_reactants_at_298_K_kJ_mol": {"ωB97M-V": -81.5, "PW6B95-D3(BJ)": -84.8, "PBE0-D3(BJ)": -87.5, "r²SCAN-D4": -78.2, "range": "9.3 kJ/mol, 11% of their mean size", "signs": "agree"}, "entropy_at_298_K_J_mol_K": -143.2, "parting": ["Mo–I 2.80 Å, order 0.71", "Al–H 1.71 Å, order 0.39"], "forming": ["Mo–H 1.81 Å, order 0.50", "Al–I 2.58 Å, order 0.68"], "other_bonds_between_the_two": ["Mo–Al 3.15 Å, order 0.22"], "charge_on_the_first_reactants_atoms_e": 0.04}, {"what": "the reactants' complex", "enthalpy_over_the_free_reactants_at_298_K_kJ_mol": {"ωB97M-V": -79.0, "PW6B95-D3(BJ)": -91.8, "PBE0-D3(BJ)": -89.4, "r²SCAN-D4": -90.9, "range": "12.8 kJ/mol, 15% of their mean size", "signs": "agree"}, "entropy_at_298_K_J_mol_K": -154.5, "parting": ["Mo–I 2.57 Å, order 1.23", "Al–H 1.68 Å, order 0.55"], "forming": ["Mo–H 2.08 Å, order 0.36", "Al–I 4.05 Å, order 0.00"], "other_bonds_between_the_two": ["Mo–Al 2.84 Å, order 0.22", "O–Al 1.91 Å, order 0.56"], "charge_on_the_first_reactants_atoms_e": 0.13}]}], "rates": {"no_saddle": "The methods enter only by the reaction's free energy, so their agreement says nothing of the rate's error.", "°C": [100, 200, 300, 400], "log10_rate_constant_cm3_per_molecule_and_s": {"hard spheres": [-9.4, -9.3, -9.3, -9.3]}, "ωB97M-V_log10_chance_per_collision": [0.0, 0.0, 0.0, 0.0], "ωB97M-V_limited_at_300_°C_by": "the reactants' meeting, so this is only a ceiling, and the need to line up can make the real rate far lower"}, "doubts": ["Some of these results are doubtful; see the notes after them."], "notes_on_the_results": {"doubts": ["A stage of the singlet path has no saddle in DFT, and its rate takes that stage to be no bottleneck.", "At 100 °C and 1 bar a complex's free energy in ωB97M-V is 69 kJ/mol under both the free reactants' and the products'. So once collisions have cooled it the pair can be held there, and the products may come far more slowly than this rate, which counts only free reactants."]}, "run_times": ["search over shapes, conformers and spins, with the learned potential OrbMol-v2, 4 runs (4 to 5 atoms): 10 to 18 s each on 4 vCPUs (AMD EPYC, Intel Xeon).", "ωB97X-D3(BJ) relaxations and vibrations, and single points in four functionals, in PySCF, 2 runs (5 atoms): 144 to 438 s each on 8 vCPUs (AMD EPYC).", "ωB97X-D3(BJ) relaxations and vibrations, and single points in four functionals, in PySCF, 2 runs (4 atoms): 15 to 39 s each on 4 vCPUs (AMD EPYC).", "search for a reaction's path, with the learned potential OrbMol-v2 (9 atoms): 91 s on 16 vCPUs (Intel Xeon).", "ωB97X-D3(BJ) single points along a path, in PySCF (9 atoms): 191 s on 8 vCPUs (AMD EPYC).", "ωB97X-D3(BJ) single points along a path, and a saddle search from its top, in PySCF (9 atoms): 2,213 s on 8 vCPUs (AMD EPYC).", "ωB97X-D3(BJ) relaxation of a complex, its vibrations, and single points in four functionals, in PySCF, 3 runs (9 atoms): 587 to 877 s each on 8 vCPUs (AMD EPYC).", "CCSD(T) in a triple-zeta basis, and MP2 in that and a quadruple-zeta one, in PySCF, 2 runs (5 atoms): 176 to 1,362 s each on 8 vCPUs (AMD EPYC).", "CCSD(T) in a triple-zeta basis, and MP2 in that and a quadruple-zeta one, in PySCF, 2 runs (4 atoms): 7 to 31 s each on 4 vCPUs (AMD EPYC)."]}